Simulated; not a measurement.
{"material": "Im-3 IrP₃(100) on P4/nmm LaOCl(001)", "family": "junctions of semiconductors and insulators", "design": {"substrate": "LaOCl", "film": "IrP3", "fit": 1}, "method": "One abrupt interface between two stoichiometric slabs in vacuum, at 0 K, with the film strained to the substrate. Indices are on the axes of each space group's standard setting. Each crystal was relaxed beforehand in r²SCAN+rVV10 in VASP. The learned potential PET-MAD ranked its faces and endings, and with D3 chose the arrangement, and but for magnetic metals and some other magnets set the film's thinning and inner displacements and each slab's far face, which DFT holds as they are. r²SCAN+rVV10 in our DFT code (PAW, 480 eV, dipole correction) relaxed up to 6 Å on each side of the interface, and the same atoms of each slab alone, for up to three pairs of endings. The values are those of the pair with the highest work of separation less the cost of its two cuts, which is the potential's less what the bare slabs gain in DFT. Band edges are those of the unstrained bulk crystals in HSE06, plus any spin–orbit shift from r²SCAN in VASP, lined up by the atoms' potentials in each slab's middle, and followed to the interface along any field there.", "check_against_measurements": {"summary": "The valence offsets were compared with published measurements on 103 pairs, whatever face was measured, and the conduction offsets on 40, many of them derived from measured gaps. They were 0.91 and 0.93 eV off (root mean square). Half of the valence offsets were within 0.38 eV, but 19 missed by over 1 eV, and the worst by 3.9 eV. Sorted afterwards, those with a face that is said to be made neutral by a partly filled plane, or with a warning of a field, did no better than predicting no change, and those with a gap of over 6 eV were about 1.2 eV off. The work and the dipole are unchecked. About a fifth of the library was added after this comparison: most of its magnets, ordered alloys and semimetals, every crystal of over 24 atoms, and those with Pr, Nd or a noble gas.", "properties": {"valence offset": {"bar": "missed, with a mean error in a change of 0.92 eV, against a bar of 0.35 and 1.76 for predicting no change", "least_change_taken_as_resolved": "0.95 eV"}, "conduction offset": {"bar": "missed, with a mean error in a change of 0.70 eV, against a bar of 0.35 and 1.42 for predicting no change", "least_change_taken_as_resolved": "0.95 eV"}}}, "warnings": ["Nothing tests how far the two crystals would react in time, or whether this interface could be grown. Other faces, endings or oxygen contents can give very different values."], "caution": "Some of these results are doubtful; see the notes after them.", "substrate": {"formula": "LaOCl", "space_group": "P4/nmm", "lattice_lengths_A": [4.099, 4.099, 6.889], "face": "(001)", "cells_in_the_ending": 1, "outer_planes_before_relaxing": "Cl, La at 1.3 Å, O₂ at 2.5 Å", "on_the_relaxed_bare_face": "each element's outermost atom lies at a depth of 0.0 Å for Cl, 1.4 Å for La and 2.6 Å for O", "hse06_gap_eV": 5.6, "r2scan_rvv10_gap_without_spin_orbit_coupling_eV": 4.47, "spin_orbit_coupling_included": true, "bare_ionisation_energy_eV": 8.01, "bare_electron_affinity_eV": 2.41}, "film": {"formula": "IrP3", "space_group": "Im-3", "lattice_lengths_A": [8.019, 8.019, 8.019], "face": "(100)", "cells_in_the_ending": 1, "outer_planes_before_relaxing": "P₂, P₄ at 1.1 Å, Ir₄ at 2.0 Å, P₄ at 2.9 Å (the cut goes through a plane of P₄, and leaves it partly filled, with P₂)", "on_the_relaxed_bare_face": "each element's outermost atom lies at a depth of 0.0 Å for P and 1.4 Å for Ir", "note": "The lattice lengths are the unstrained crystal's, and the bare levels the strained film's.", "hse06_gap_eV": 0.7, "r2scan_rvv10_gap_without_spin_orbit_coupling_eV": 0.28, "spin_orbit_coupling_included": true, "bare_ionisation_energy_eV": 4.92, "bare_electron_affinity_eV": 4.22}, "fit": "1 cell of IrP₃(100) on 4 of LaOCl(001), with [010] along [100], in 67.2 Å² and 168 atoms; the film is strained by +2.2% and +2.2% in the plane and −1.1% along its normal", "values": {"valence_offset_eV": 2.89, "conduction_offset_eV": -2.01, "work_of_separation_J_per_m2": 0.28, "shortest_distance_across_A": 3.2, "interface_dipole_eV": -0.2, "alignment": "straddling (type I), with the lower conduction edge in IrP₃ and the higher valence edge in IrP₃"}, "standard_errors": {}, "definitions": {"valence_offset_eV": "The film's valence edge less the substrate's.", "conduction_offset_eV": "The film's conduction edge less the substrate's.", "work_of_separation_J_per_m2": "The energy to part the interface into two relaxed slabs, with the film still strained.", "shortest_distance_across_A": "The shortest distance between an atom of the substrate and one of the film.", "interface_dipole_eV": "How far joining raises the film's levels against the substrate's, from where a common vacuum level puts them."}, "search": ["the learned potential PET-MAD, with D3's dispersion, relaxed 32 placings, and has a work of separation of 0.41 J/m² for this one", "LaOCl ends, before relaxing and in one cell of its face, in Cl, La at 1.3 Å, O₂ at 2.5 Å", "IrP₃ ends, before relaxing and in one cell of its face, in P₂, P₄ at 1.1 Å, Ir₄ at 2.0 Å, P₄ at 2.9 Å (the cut goes through a plane of P₄, and leaves it partly filled, with P₂)"], "other_endings": [], "bonding": "shortest distance across 3.20 Å (P–Cl, the film's atom first); contacts within 1.17 times their covalent radii and 0.7 Å of both atoms' shortest: none", "structure": {"cell_A": [[8.198, 0.0, 0.0], [0.0, 8.198, 0.0], [0.0, 0.0, 57.6]], "symbols": "Cl La O O La Cl Cl La O O La Cl Cl La O O La Cl Cl La O O La Cl Cl La O O La Cl Cl La O O La Cl Cl La O O La Cl Cl La O O La Cl Cl La O O La Cl Cl La O O La Cl Cl La O O La Cl Cl La O O La Cl P P P P P P Ir Ir Ir Ir P P P P P P P P P P P P Ir Ir Ir Ir P P P P P P P P P P P P Ir Ir Ir Ir P P P P P P P P P P P P Ir Ir Ir Ir P P P P P P P P P P P P Ir Ir Ir Ir P P P P P P P P P P P P Ir Ir Ir Ir P P P P P P", "substrate_atoms": 72, "positions_from_the_learned_potential_A": [[2.05, 0.0, 6.62], [0.0, 2.05, 8.03], [0.01, 0.0, 9.25], [2.05, 2.05, 9.25], [2.05, 0.0, 10.46], [0.0, 2.05, 11.81], [2.05, 0.0, 13.61], [0.0, 2.05, 14.94], [0.0, 0.0, 16.15], [2.05, 2.05, 16.15], [2.05, 0.0, 17.37], [0.0, 2.05, 18.7], [2.05, 0.0, 20.5], [0.0, 2.06, 21.87], [0.01, 0.0, 23.0], [2.05, 2.06, 23.07], [2.05, 0.0, 24.26], [0.01, 1.89, 25.56], [2.05, 4.1, 6.62], [0.0, 6.15, 8.03], [0.01, 4.1, 9.25], [2.05, 6.15, 9.25], [2.05, 4.1, 10.46], [0.0, 6.15, 11.81], [2.05, 4.1, 13.61], [0.0, 6.15, 14.94], [0.0, 4.1, 16.15], [2.05, 6.15, 16.15], [2.05, 4.1, 17.37], [0.0, 6.15, 18.7], [2.05, 4.1, 20.5], [0.0, 6.14, 21.87], [0.01, 4.1, 23.12], [2.05, 6.14, 23.07], [2.04, 4.1, 24.34], [0.01, 6.32, 25.56], [6.15, 0.0, 6.62], [4.1, 2.05, 8.03], [4.1, 0.0, 9.25], [6.15, 2.05, 9.25], [6.15, 0.0, 10.46], [4.1, 2.05, 11.81], [6.15, 0.0, 13.61], [4.1, 2.05, 14.94], [4.1, 0.0, 16.15], [6.15, 2.05, 16.15], [6.15, 0.0, 17.37], [4.1, 2.05, 18.7], [6.15, 0.0, 20.5], [4.1, 2.07, 21.88], [4.1, 0.0, 23.05], [6.16, 2.06, 23.07], [6.16, 0.0, 24.26], [4.1, 2.06, 25.6], [6.15, 4.1, 6.62], [4.1, 6.15, 8.03], [4.1, 4.1, 9.25], [6.15, 6.15, 9.25], [6.15, 4.1, 10.46], [4.1, 6.15, 11.81], [6.15, 4.1, 13.61], [4.1, 6.15, 14.94], [4.1, 4.1, 16.15], [6.15, 6.15, 16.15], [6.15, 4.1, 17.37], [4.1, 6.15, 18.7], [6.15, 4.1, 20.5], [4.1, 6.13, 21.88], [4.1, 4.1, 23.1], [6.16, 6.14, 23.07], [6.17, 4.1, 24.34], [4.1, 6.15, 25.61], [7.2, 5.22, 50.98], [1.01, 5.23, 50.98], [4.11, 1.06, 49.64], [4.11, 7.12, 49.69], [1.04, 0.01, 49.33], [7.18, 0.0, 49.33], [2.1, 1.98, 48.87], [6.17, 6.16, 48.98], [2.05, 6.17, 48.99], [6.12, 1.98, 48.87], [2.99, 4.09, 48.22], [5.23, 4.09, 48.22], [0.01, 2.96, 48.23], [0.01, 5.27, 48.17], [2.92, 1.13, 46.99], [5.28, 7.05, 47.01], [2.93, 7.05, 47.01], [5.29, 1.13, 46.99], [0.01, 5.29, 45.92], [0.01, 2.92, 45.95], [5.25, 4.11, 45.87], [2.98, 4.11, 45.87], [6.16, 6.16, 45.05], [2.06, 2.06, 45.05], [6.16, 2.06, 45.05], [2.06, 6.16, 45.05], [7.07, 0.01, 44.24], [1.15, 0.01, 44.24], [4.1, 7.01, 44.18], [4.12, 1.21, 44.18], [7.03, 5.25, 43.07], [1.19, 2.97, 43.07], [7.02, 2.99, 43.07], [1.21, 5.23, 43.07], [4.12, 1.21, 41.95], [4.11, 7.01, 41.95], [1.15, 0.01, 41.89], [7.07, 0.01, 41.9], [2.06, 2.06, 41.09], [6.16, 6.16, 41.08], [2.06, 6.16, 41.09], [6.16, 2.06, 41.08], [2.97, 4.11, 40.28], [5.25, 4.1, 40.28], [0.0, 2.91, 40.22], [0.02, 5.31, 40.22], [2.93, 1.15, 39.1], [5.29, 7.07, 39.1], [2.92, 7.09, 39.1], [5.31, 1.13, 39.1], [0.02, 5.3, 37.98], [0.01, 2.91, 37.99], [5.25, 4.11, 37.93], [2.97, 4.11, 37.93], [6.16, 6.16, 37.12], [2.06, 2.06, 37.12], [6.16, 2.06, 37.12], [2.06, 6.16, 37.12], [7.07, 0.01, 36.31], [1.15, 0.01, 36.31], [4.1, 7.01, 36.26], [4.12, 1.21, 36.25], [7.03, 5.25, 35.14], [1.19, 2.97, 35.14], [7.02, 2.99, 35.14], [1.21, 5.23, 35.14], [4.12, 1.21, 34.02], [4.11, 7.01, 34.02], [1.15, 0.01, 33.96], [7.07, 0.01, 33.97], [2.06, 2.06, 33.16], [6.16, 6.16, 33.16], [2.06, 6.16, 33.16], [6.16, 2.06, 33.16], [2.98, 4.11, 32.38], [5.25, 4.11, 32.38], [0.01, 2.91, 32.3], [0.01, 5.3, 32.31], [2.91, 1.14, 31.16], [5.3, 7.07, 31.17], [2.91, 7.07, 31.17], [5.3, 1.14, 31.16], [0.01, 5.26, 30.06], [0.01, 2.95, 30.06], [5.23, 4.11, 30.03], [2.99, 4.11, 30.03], [6.17, 6.1, 29.25], [2.05, 2.11, 29.24], [6.17, 2.11, 29.25], [2.05, 6.1, 29.25], [7.18, 0.01, 28.78], [1.04, 0.01, 28.78], [4.11, 7.12, 28.54], [4.11, 1.09, 28.53], [1.19, 4.11, 27.74], [7.02, 4.11, 27.74]], "relaxed_positions_A": [[2.05, 0.0, 6.62], [0.0, 2.05, 8.03], [0.01, 0.0, 9.25], [2.05, 2.05, 9.25], [2.05, 0.0, 10.46], [0.0, 2.05, 11.81], [2.05, 0.0, 13.61], [0.0, 2.05, 14.94], [0.0, 0.0, 16.15], [2.05, 2.05, 16.15], [2.05, 0.0, 17.37], [0.0, 2.05, 18.7], [2.05, 0.0, 20.5], [0.0, 2.06, 21.82], [-0.0, 0.0, 22.99], [2.05, 2.06, 23.04], [2.04, 0.0, 24.23], [-0.0, 1.92, 25.57], [2.05, 4.1, 6.62], [0.0, 6.15, 8.03], [0.01, 4.1, 9.25], [2.05, 6.15, 9.25], [2.05, 4.1, 10.46], [0.0, 6.15, 11.81], [2.05, 4.1, 13.61], [0.0, 6.15, 14.94], [0.0, 4.1, 16.15], [2.05, 6.15, 16.15], [2.05, 4.1, 17.37], [0.0, 6.15, 18.7], [2.05, 4.1, 20.5], [0.0, 6.14, 21.82], [-0.0, 4.1, 23.06], [2.05, 6.14, 23.04], [2.05, 4.1, 24.26], [-0.0, 6.28, 25.57], [6.15, 0.0, 6.62], [4.1, 2.05, 8.03], [4.1, 0.0, 9.25], [6.15, 2.05, 9.25], [6.15, 0.0, 10.46], [4.1, 2.05, 11.81], [6.15, 0.0, 13.61], [4.1, 2.05, 14.94], [4.1, 0.0, 16.15], [6.15, 2.05, 16.15], [6.15, 0.0, 17.37], [4.1, 2.05, 18.7], [6.15, 0.0, 20.5], [4.1, 2.05, 21.83], [4.1, 0.0, 23.04], [6.15, 2.06, 23.04], [6.16, 0.0, 24.23], [4.1, 2.07, 25.62], [6.15, 4.1, 6.62], [4.1, 6.15, 8.03], [4.1, 4.1, 9.25], [6.15, 6.15, 9.25], [6.15, 4.1, 10.46], [4.1, 6.15, 11.81], [6.15, 4.1, 13.61], [4.1, 6.15, 14.94], [4.1, 4.1, 16.15], [6.15, 6.15, 16.15], [6.15, 4.1, 17.37], [4.1, 6.15, 18.7], [6.15, 4.1, 20.5], [4.1, 6.15, 21.83], [4.1, 4.1, 23.05], [6.15, 6.14, 23.04], [6.15, 4.1, 24.26], [4.1, 6.13, 25.62], [7.19, 5.21, 51.18], [1.01, 5.22, 51.18], [4.11, 1.06, 49.84], [4.1, 7.11, 49.89], [1.03, 0.0, 49.53], [7.17, -0.0, 49.53], [2.09, 1.98, 49.07], [6.16, 6.16, 49.18], [2.05, 6.16, 49.19], [6.12, 1.98, 49.07], [2.98, 4.09, 48.42], [5.22, 4.09, 48.42], [0.01, 2.96, 48.43], [0.01, 5.27, 48.37], [2.92, 1.13, 47.19], [5.27, 7.05, 47.21], [2.93, 7.05, 47.21], [5.29, 1.13, 47.19], [0.01, 5.29, 46.12], [0.01, 2.92, 46.15], [5.24, 4.11, 46.07], [2.97, 4.11, 46.07], [6.16, 6.15, 45.25], [2.06, 2.06, 45.25], [6.15, 2.05, 45.25], [2.06, 6.15, 45.25], [7.07, 0.0, 44.44], [1.14, 0.0, 44.44], [4.1, 7.01, 44.38], [4.11, 1.21, 44.38], [7.02, 5.24, 43.27], [1.19, 2.97, 43.27], [7.01, 2.99, 43.27], [1.2, 5.22, 43.27], [4.11, 1.2, 42.15], [4.1, 7.01, 42.15], [1.14, 0.0, 42.09], [7.07, 0.01, 42.1], [2.06, 2.06, 41.29], [6.16, 6.15, 41.28], [2.06, 6.15, 41.29], [6.15, 2.05, 41.28], [2.97, 4.1, 40.48], [5.24, 4.1, 40.48], [0.0, 2.91, 40.42], [0.01, 5.31, 40.42], [2.92, 1.14, 39.3], [5.29, 7.06, 39.3], [2.91, 7.09, 39.3], [5.3, 1.12, 39.3], [0.01, 5.3, 38.18], [0.0, 2.91, 38.19], [5.24, 4.1, 38.13], [2.97, 4.1, 38.13], [6.16, 6.15, 37.32], [2.06, 2.06, 37.32], [6.15, 2.05, 37.32], [2.06, 6.15, 37.32], [7.07, 0.0, 36.51], [1.14, 0.0, 36.51], [4.1, 7.01, 36.46], [4.11, 1.21, 36.45], [7.02, 5.24, 35.34], [1.19, 2.97, 35.34], [7.01, 2.99, 35.34], [1.2, 5.22, 35.34], [4.11, 1.2, 34.22], [4.1, 7.01, 34.22], [1.14, 0.0, 34.16], [7.07, 0.01, 34.17], [2.06, 2.06, 33.36], [6.16, 6.15, 33.36], [2.06, 6.15, 33.36], [6.15, 2.05, 33.36], [2.97, 4.1, 32.57], [5.24, 4.1, 32.58], [0.01, 2.91, 32.52], [0.01, 5.29, 32.52], [2.92, 1.15, 31.35], [5.3, 7.06, 31.35], [2.92, 7.06, 31.35], [5.3, 1.14, 31.35], [0.01, 5.25, 30.28], [0.01, 2.95, 30.27], [5.22, 4.11, 30.23], [2.99, 4.1, 30.23], [6.16, 6.09, 29.42], [2.05, 2.11, 29.42], [6.16, 2.12, 29.42], [2.05, 6.09, 29.42], [7.18, 0.01, 28.93], [1.03, 0.0, 28.93], [4.11, 7.1, 28.67], [4.11, 1.1, 28.67], [1.11, 4.1, 27.98], [7.11, 4.1, 27.98]], "largest_force_eV_per_A": 0.066}, "notes_on_the_results": {"warnings": ["Alone, the slab of IrP₃ has states deep in its gap, as a face that isn't fully reconstructed does. Its bare levels, the dipole and the work may therefore be far from a real surface's, and so may the line-up where the crystals hardly bond.", "The joined cell has next to no gap in r²SCAN, so the offsets depend on how the states there are filled.", "The joined cell has rearranged, moving an atom of P in IrP₃ by 1.3 Å, and another search could end elsewhere.", "Alone, the slab of IrP₃ has rearranged, moving an atom of P by 1.3 Å, much as in the joined cell. Its bare levels are that slab's, and the work is measured against it."]}, "run_times": ["structure search with the learned potential PET-MAD and D3 (168 atoms): 386 s on 16 vCPUs (AMD EPYC).", "r²SCAN+rVV10 potentials and edges of a bulk crystal in our DFT code, 2 runs (6 to 16 atoms): 5 to 6 s each on 16 vCPUs (AMD EPYC).", "HSE06 band edges of a bulk crystal in our DFT code, 2 runs (6 to 16 atoms): 8 to 12 s each on 16 vCPUs (AMD EPYC).", "r²SCAN+rVV10 relaxation of a slab in our DFT code, 3 runs (72 to 168 atoms): 60 to 454 s each on 16 vCPUs (AMD EPYC, Intel Xeon).", "r²SCAN+rVV10 single point of a slab in our DFT code, 3 runs (72 to 168 atoms): 60 to 379 s each on 16 vCPUs (AMD EPYC, Intel Xeon)."]}